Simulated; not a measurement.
{"formula": "Ni7Au2", "space_group": "P-31m", "property": "plasma frequency and Fermi velocity", "method": {"name": "r²SCAN", "program": "The DFT code and BoltzTraP2 26.3.1", "known_error": "In our tests on 28 metals, its plasma frequencies missed the measured ones by 13% in the median and were mostly too high, most of all in the magnets Fe and FeSn, at 1.7 and 2.6 times the measured."}, "notes": ["BoltzTraP2 interpolated the bands from 257 irreducible k-points. The sums over the Fermi surface are at 300 K, without spin–orbit coupling. The plasma frequency is Drude's, unscreened. All electrons are taken to have one mean free path λ, which isn't calculated. Correlations that make electrons heavier are left out.", "These are the figures of the magnetic order that is given, and can change much with that order.", "The remaining notes are on the crystal's structure and ground state.", "r²SCAN can give a metal moments that are too large, or that the real one lacks, and can choose the wrong order."], "structure": {"cell": {"a": 4.533, "c": 6.23}, "sites": [["Ni", "1a", 0, 0, 0], ["Ni", "6k", 0.326, 0, 0.3492], ["Au", "2c", "1/3", "2/3", 0]], "relaxed_in": "r²SCAN", "starting_structure": "a guess, made by putting other elements into a known structure and scaling its cell"}, "values": {"plasma_frequency_eV": 5.9, "rms_fermi_velocity_1e5_m_per_s": 3.6, "resistivity_times_mean_free_path_1e-16_ohm_m2": 7.81, "lowest_plasma_frequency_eV": 5.74, "highest_plasma_frequency_eV": 5.98, "resistivity_times_mean_free_path_along_best_axis_1e-16_ohm_m2": 7.72, "resistivity_times_mean_free_path_along_worst_axis_1e-16_ohm_m2": 8.0, "spin_polarisation_of_current_percent": 60}, "ground_state": {"method": "r²SCAN", "program": "dft", "energy_above_hull_meV_per_atom": 148, "magnetic_order": "ferromagnetic"}, "notes_on_the_results": {"notes": ["The plasma frequency is 5.98 eV in the ab plane and 5.74 along c, with a root mean square of 5.90.", "The resistivity times λ is 7.72 × 10⁻¹⁶ Ω m² in the ab plane and 8.00 along c, with a harmonic mean of 7.81.", "The mean plasma frequency is 5.28 eV for the majority spin and 2.63 eV for the minority spin, which add in squares. In these sums the two spins have 0.15 and 1.11 states per eV and atom, with root-mean-square velocities of 9.37 and 1.71 × 10⁵ m/s. With one relaxation time, the current's spin polarisation is 60%, in favour of the majority spin."]}, "run_times": {"this_property": ["r²SCAN single point with band energies, 3 runs (9 atoms, 968 k-points, spin-polarised): from 21 s (bands at 88 k-points) to 28 s (bands at 320 k-points) on 16 vCPUs (AMD EPYC), summing to 75 s.", "BoltzTraP2, band interpolation and Boltzmann transport, 2 runs (9 atoms, 19 bands): 36 s (88 irreducible k-points) and 38 s (257 irreducible k-points) on 4 vCPUs (AMD EPYC).", "Together these used 25 vCPU-minutes."]}}